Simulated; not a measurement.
{"material": "R3m MoS₂(0001) on P6₃mc CdSe(10-10)", "family": "junctions of semiconductors and insulators", "design": {"substrate": "CdSe", "film": "MoS2 R3m", "fit": 1}, "method": "One abrupt interface between two stoichiometric slabs in vacuum, at 0 K, with the film strained to the substrate. Indices are on the axes of each space group's standard setting. Each crystal was relaxed beforehand in r²SCAN+rVV10 in VASP. The learned potential PET-MAD ranked its faces and endings, and with D3 chose the arrangement, and but for magnetic metals and some other magnets set the film's thinning and inner displacements and each slab's far face, which DFT holds as they are. r²SCAN+rVV10 in our DFT code (PAW, 480 eV, dipole correction) relaxed up to 6 Å on each side of the interface, and the same atoms of each slab alone, for up to three pairs of endings. The values are those of the pair with the highest work of separation less the cost of its two cuts, which is the potential's less what the bare slabs gain in DFT. Band edges are those of the unstrained bulk crystals in HSE06, plus any spin–orbit shift from r²SCAN in VASP, lined up by the atoms' potentials in each slab's middle, and followed to the interface along any field there.", "check_against_measurements": {"summary": "The valence offsets were compared with published measurements on 103 pairs, whatever face was measured, and the conduction offsets on 40, many of them derived from measured gaps. They were 0.91 and 0.93 eV off (root mean square). Half of the valence offsets were within 0.38 eV, but 19 missed by over 1 eV, and the worst by 3.9 eV. Sorted afterwards, those with a face that is said to be made neutral by a partly filled plane, or with a warning of a field, did no better than predicting no change, and those with a gap of over 6 eV were about 1.2 eV off. The work and the dipole are unchecked. About a fifth of the library was added after this comparison: most of its magnets, ordered alloys and semimetals, every crystal of over 24 atoms, and those with Pr, Nd or a noble gas.", "properties": {"valence offset": {"bar": "missed, with a mean error in a change of 0.92 eV, against a bar of 0.35 and 1.76 for predicting no change", "least_change_taken_as_resolved": "0.95 eV"}, "conduction offset": {"bar": "missed, with a mean error in a change of 0.70 eV, against a bar of 0.35 and 1.42 for predicting no change", "least_change_taken_as_resolved": "0.95 eV"}}}, "known_limit": "Our DFT code often warns that a k-mesh, which is shifted off Γ, lacks the crystal's symmetry. For 107 bulk crystals with that warning, the HSE06 gaps were within 0.1 eV of VASP's. Its effect on the slabs is untested.", "warnings": ["Nothing tests how far the two crystals would react in time, or whether this interface could be grown. Other faces, endings or oxygen contents can give very different values."], "substrate": {"formula": "CdSe", "space_group": "P6_3mc", "lattice_lengths_A": [4.328, 4.328, 7.049], "face": "(10-10)", "cells_in_the_ending": 1, "outer_planes_before_relaxing": "CdSe, CdSe at 1.2 Å", "on_the_relaxed_bare_face": "each element's outermost atom lies at a depth of 0.0 Å for Se and 0.8 Å for Cd", "hse06_gap_eV": 1.46, "r2scan_rvv10_gap_without_spin_orbit_coupling_eV": 1.08, "spin_orbit_coupling_included": true, "bare_ionisation_energy_eV": 6.23, "bare_electron_affinity_eV": 4.77}, "film": {"formula": "MoS2", "space_group": "R3m", "lattice_lengths_A": [3.178, 3.178, 18.608], "face": "(0001)", "cells_in_the_ending": 1, "outer_planes_before_relaxing": "S, Mo at 1.6 Å", "on_the_relaxed_bare_face": "each element's outermost atom lies at a depth of 0.0 Å for S and 1.6 Å for Mo", "note": "The lattice lengths are the unstrained crystal's, and the bare levels the strained film's.", "hse06_gap_eV": 1.41, "r2scan_rvv10_gap_without_spin_orbit_coupling_eV": 1.02, "spin_orbit_coupling_included": true, "bare_ionisation_energy_eV": 5.72, "bare_electron_affinity_eV": 4.31}, "fit": "7 cells of MoS₂(0001) on 2 of CdSe(10-10), with [5-4-10] along [1-21-3], in 61.0 Å² and 132 atoms; the film is strained by +3.0% and −3.2% in the plane and +0.6% along its normal", "values": {"valence_offset_eV": 0.39, "conduction_offset_eV": 0.34, "work_of_separation_J_per_m2": 0.26, "shortest_distance_across_A": 3.32, "interface_dipole_eV": -0.12, "alignment": "staggered (type II), with the lower conduction edge in CdSe and the higher valence edge in MoS₂"}, "standard_errors": {}, "definitions": {"valence_offset_eV": "The film's valence edge less the substrate's.", "conduction_offset_eV": "The film's conduction edge less the substrate's.", "work_of_separation_J_per_m2": "The energy to part the interface into two relaxed slabs, with the film still strained.", "shortest_distance_across_A": "The shortest distance between an atom of the substrate and one of the film.", "interface_dipole_eV": "How far joining raises the film's levels against the substrate's, from where a common vacuum level puts them."}, "search": ["the learned potential PET-MAD, with D3's dispersion, relaxed 32 placings, and has a work of separation of 0.29 J/m² for this one", "CdSe ends, before relaxing and in one cell of its face, in CdSe, CdSe at 1.2 Å", "MoS₂ ends, before relaxing and in one cell of its face, in S, Mo at 1.6 Å"], "other_endings": [], "bonding": "shortest distance across 3.32 Å (S–Se, the film's atom first); contacts within 1.17 times their covalent radii and 0.7 Å of both atoms' shortest: none", "structure": {"cell_A": [[4.328, 7.049, 0.0], [-4.328, 7.049, 0.0], [0.0, 0.0, 60.48]], "symbols": "Cd Se Cd Se Cd Se Cd Se Cd Se Cd Se Cd Se Cd Se Cd Se Cd Se Cd Se Cd Se Cd Se Cd Se Cd Se Cd Se Cd Se Cd Se Cd Se Cd Se Cd Se Cd Se Cd Se Cd Se S Mo S S Mo S S Mo S S Mo S S Mo S S Mo S S Mo S S Mo S S Mo S S Mo S S Mo S S Mo S S Mo S S Mo S S Mo S S Mo S S Mo S S Mo S S Mo S S Mo S S Mo S S Mo S S Mo S S Mo S S Mo S S Mo S S Mo S S Mo S", "substrate_atoms": 48, "positions_from_the_learned_potential_A": [[2.17, 6.54, 8.65], [2.16, 4.15, 7.81], [0.0, 3.52, 9.16], [0.0, 0.8, 9.28], [0.0, 14.05, 11.8], [-0.0, 11.4, 11.71], [-2.16, 10.57, 12.99], [-2.16, 7.92, 12.99], [2.16, 7.05, 15.49], [2.16, 4.39, 15.49], [0.0, 3.52, 16.74], [0.0, 0.87, 16.74], [-0.0, 14.1, 19.24], [-0.0, 11.44, 19.24], [-2.16, 10.57, 20.49], [-2.16, 7.92, 20.49], [2.16, 7.05, 22.99], [2.16, 4.39, 22.99], [0.0, 3.52, 24.22], [0.0, 0.86, 24.22], [0.01, 0.03, 26.74], [-0.03, 11.41, 26.75], [-2.16, 10.12, 27.54], [-2.13, 7.65, 28.06], [-2.16, 6.54, 8.65], [-2.16, 4.15, 7.81], [0.0, 10.57, 9.16], [0.0, 7.85, 9.28], [0.0, 7.0, 11.8], [-0.0, 4.35, 11.71], [2.16, 10.57, 12.99], [2.16, 7.92, 12.99], [-2.16, 7.05, 15.49], [-2.16, 4.39, 15.49], [0.0, 10.57, 16.74], [0.0, 7.92, 16.74], [-0.0, 7.05, 19.24], [-0.0, 4.39, 19.24], [2.16, 10.57, 20.49], [2.16, 7.92, 20.49], [-2.16, 7.05, 22.99], [-2.16, 4.39, 22.99], [-0.0, 10.57, 24.22], [-0.0, 7.92, 24.21], [0.02, 7.07, 26.71], [0.03, 4.35, 26.76], [2.16, 10.19, 27.45], [2.17, 7.73, 28.03], [-0.52, 8.47, 52.67], [0.11, 6.78, 51.11], [-0.52, 8.47, 49.56], [0.76, 9.75, 46.52], [1.39, 8.07, 44.97], [0.76, 9.75, 43.41], [1.38, 8.08, 40.28], [-0.46, 8.4, 38.73], [1.38, 8.08, 37.17], [-0.44, 8.35, 34.13], [0.19, 6.66, 32.58], [-0.42, 8.35, 31.02], [1.96, 6.46, 52.67], [2.59, 4.77, 51.11], [1.95, 6.46, 49.56], [3.24, 7.74, 46.52], [-0.46, 13.1, 44.97], [3.24, 7.74, 43.41], [-0.47, 13.11, 40.28], [2.01, 6.39, 38.73], [-0.47, 13.11, 37.17], [2.03, 6.33, 34.14], [2.66, 4.64, 32.58], [2.03, 6.32, 31.04], [-1.13, 5.45, 52.67], [-0.51, 3.76, 51.11], [-1.14, 5.45, 49.56], [0.15, 6.73, 46.52], [0.78, 5.05, 44.97], [0.14, 6.73, 43.41], [0.76, 5.05, 40.28], [-1.08, 5.38, 38.73], [0.76, 5.06, 37.17], [-1.06, 5.33, 34.13], [-0.43, 3.64, 32.57], [-1.06, 5.33, 31.01], [1.34, 3.43, 52.67], [-2.36, 8.79, 51.11], [1.34, 3.44, 49.56], [2.62, 4.72, 46.52], [-1.08, 10.08, 44.97], [2.62, 4.72, 43.41], [-1.09, 10.09, 40.28], [1.39, 3.37, 38.73], [-1.09, 10.09, 37.17], [1.41, 3.31, 34.13], [-2.28, 8.67, 32.57], [1.42, 3.31, 31.01], [2.58, 9.48, 52.67], [3.2, 7.79, 51.11], [2.57, 9.48, 49.56], [-0.47, 3.71, 46.52], [0.16, 2.02, 44.97], [-0.47, 3.71, 43.41], [0.15, 2.03, 40.28], [2.63, 9.41, 38.73], [0.14, 2.03, 37.17], [2.65, 9.36, 34.14], [3.28, 7.67, 32.59], [2.65, 9.36, 31.03], [-3.61, 7.46, 52.67], [-2.98, 5.77, 51.11], [-3.61, 7.46, 49.56], [-2.33, 8.75, 46.52], [-1.7, 7.06, 44.97], [-2.33, 8.75, 43.41], [-1.71, 7.07, 40.28], [-3.55, 7.4, 38.73], [-1.71, 7.07, 37.17], [-3.53, 7.34, 34.14], [-2.91, 5.66, 32.57], [-3.55, 7.34, 31.03], [0.1, 11.49, 52.67], [0.73, 9.8, 51.11], [0.1, 11.49, 49.56], [-2.95, 5.73, 46.52], [-2.32, 4.04, 44.97], [-2.95, 5.73, 43.41], [-2.33, 4.05, 40.28], [0.16, 11.42, 38.73], [-2.33, 4.05, 37.17], [0.18, 11.37, 34.13], [0.81, 9.68, 32.58], [0.18, 11.37, 31.02]], "relaxed_positions_A": [[2.17, 6.54, 8.65], [2.16, 4.15, 7.81], [0.0, 3.52, 9.16], [0.0, 0.8, 9.28], [0.0, 14.05, 11.8], [-0.0, 11.4, 11.71], [-2.16, 10.57, 12.99], [-2.16, 7.92, 12.99], [2.16, 7.05, 15.49], [2.16, 4.39, 15.49], [0.0, 3.52, 16.74], [0.0, 0.87, 16.74], [0.0, 14.1, 19.24], [0.0, 11.44, 19.24], [-2.16, 10.57, 20.49], [-2.16, 7.92, 20.49], [2.16, 7.05, 22.99], [2.16, 4.39, 22.99], [0.0, 3.52, 24.23], [0.0, 0.87, 24.21], [0.01, 0.03, 26.73], [-0.03, 11.42, 26.76], [-2.17, 10.12, 27.54], [-2.13, 7.64, 28.05], [-2.16, 6.54, 8.65], [-2.16, 4.15, 7.81], [0.0, 10.57, 9.16], [0.0, 7.85, 9.28], [0.0, 7.0, 11.8], [-0.0, 4.35, 11.71], [2.16, 10.57, 12.99], [2.16, 7.92, 12.99], [-2.16, 7.05, 15.49], [-2.16, 4.39, 15.49], [0.0, 10.57, 16.74], [0.0, 7.92, 16.74], [0.0, 7.05, 19.24], [0.0, 4.39, 19.24], [2.16, 10.57, 20.49], [2.16, 7.92, 20.49], [-2.16, 7.05, 22.99], [-2.16, 4.39, 22.99], [-0.0, 10.58, 24.23], [0.0, 7.93, 24.2], [0.03, 7.07, 26.7], [0.03, 4.36, 26.76], [2.16, 10.19, 27.43], [2.17, 7.73, 28.02], [-0.55, 8.46, 52.72], [0.08, 6.77, 51.16], [-0.55, 8.46, 49.61], [0.73, 9.75, 46.57], [1.36, 8.06, 45.01], [0.73, 9.75, 43.46], [1.35, 8.07, 40.33], [-0.5, 8.39, 38.78], [1.34, 8.07, 37.22], [-0.44, 8.35, 34.13], [0.19, 6.66, 32.57], [-0.43, 8.35, 31.02], [1.92, 6.45, 52.72], [2.55, 4.76, 51.16], [1.92, 6.45, 49.61], [3.2, 7.73, 46.57], [-0.5, 13.09, 45.01], [3.2, 7.73, 43.46], [-0.51, 13.1, 40.33], [1.98, 6.38, 38.78], [-0.51, 13.1, 37.22], [2.03, 6.33, 34.14], [2.67, 4.64, 32.58], [2.04, 6.32, 31.03], [-1.17, 5.44, 52.72], [-0.54, 3.75, 51.16], [-1.17, 5.44, 49.61], [0.11, 6.72, 46.57], [0.74, 5.04, 45.01], [0.11, 6.72, 43.46], [0.73, 5.05, 40.33], [-1.12, 5.37, 38.78], [0.73, 5.05, 37.22], [-1.06, 5.33, 34.13], [-0.42, 3.64, 32.58], [-1.06, 5.33, 31.01], [1.3, 3.43, 52.72], [-2.4, 8.79, 51.16], [1.3, 3.43, 49.61], [2.58, 4.71, 46.57], [-1.12, 10.07, 45.01], [2.58, 4.71, 43.46], [-1.13, 10.08, 40.33], [1.36, 3.36, 38.78], [-1.13, 10.08, 37.22], [1.42, 3.31, 34.13], [-2.28, 8.67, 32.57], [1.42, 3.32, 31.01], [2.54, 9.47, 52.72], [3.17, 7.78, 51.16], [2.54, 9.47, 49.61], [-0.51, 3.7, 46.57], [0.12, 2.02, 45.01], [-0.51, 3.7, 43.46], [0.11, 2.03, 40.33], [2.59, 9.4, 38.78], [0.11, 2.03, 37.22], [2.65, 9.36, 34.14], [3.28, 7.67, 32.58], [2.66, 9.37, 31.03], [-3.64, 7.45, 52.72], [-3.01, 5.76, 51.16], [-3.65, 7.45, 49.61], [-2.36, 8.74, 46.57], [-1.73, 7.05, 45.01], [-2.37, 8.74, 43.46], [-1.75, 7.06, 40.33], [-3.59, 7.39, 38.78], [-1.75, 7.06, 37.22], [-3.53, 7.34, 34.13], [-2.9, 5.66, 32.57], [-3.55, 7.34, 31.03], [0.07, 11.48, 52.72], [0.7, 9.79, 51.16], [0.06, 11.48, 49.61], [-2.98, 5.72, 46.57], [-2.35, 4.03, 45.01], [-2.98, 5.72, 43.46], [-2.36, 4.04, 40.33], [0.12, 11.41, 38.78], [-2.37, 4.04, 37.22], [0.18, 11.37, 34.13], [0.81, 9.68, 32.58], [0.18, 11.37, 31.01]], "largest_force_eV_per_A": 0.027}, "run_times": ["structure search with the learned potential PET-MAD and D3 (132 atoms): 177 s on 16 vCPUs (AMD EPYC).", "r²SCAN+rVV10 potentials and edges of a bulk crystal in our DFT code, 2 runs (3 to 4 atoms): 6 to 9 s each on 16 vCPUs (AMD EPYC).", "HSE06 band edges of a bulk crystal in our DFT code, 2 runs (3 to 4 atoms): 17 to 26 s each on 16 vCPUs (AMD EPYC, Intel Xeon).", "r²SCAN+rVV10 relaxation of a slab in our DFT code, 3 runs (48 to 132 atoms): 23 to 161 s each on 16 vCPUs (AMD EPYC).", "r²SCAN+rVV10 single point of a slab in our DFT code, 3 runs (48 to 132 atoms): 48 to 294 s each on 16 vCPUs (AMD EPYC)."]}